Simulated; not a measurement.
{"material": "C2/m Ni₃Sn₄(20-1) on Cmcm CaSO₄(100)", "family": "metals on semiconductors and insulators", "design": {"substrate": "CaSO4", "film": "Ni3Sn4", "fit": 1}, "method": "One abrupt interface between two stoichiometric slabs in vacuum, at 0 K, with the film strained to the substrate. Indices are on the axes of each space group's standard setting. Each crystal was relaxed beforehand in r²SCAN+rVV10 in VASP. The learned potential PET-MAD ranked its faces and endings, and with D3 chose the arrangement, and but for magnetic metals and some other magnets set the film's thinning and inner displacements and each slab's far face, which DFT holds as they are. r²SCAN+rVV10 in our DFT code (PAW, 480 eV, dipole correction) relaxed up to 6 Å on each side of the interface, and the same atoms of each slab alone, for up to three pairs of endings. The values are those of the pair with the highest work of separation less the cost of its two cuts, which is the potential's less what the bare slabs gain in DFT. Band edges are those of the unstrained bulk crystals in HSE06, plus any spin–orbit shift from r²SCAN in VASP, lined up by the atoms' potentials in each slab's middle, and followed to the interface along any field there.", "check_against_measurements": {"summary": "The barriers were compared with published measurements on 249 pairs, whatever face was measured and with a pair's two barriers related by its measured gap, and were 0.45 eV off for electrons and 0.53 for holes (root mean square), with the largest misses on wide gaps. Their differences between two substrates under one metal beat predicting none, though for electrons only narrowly without the gaps of over 5 eV, but those between two metals on one substrate didn't: they were 0.44 eV off against 0.38, though 70% of those measured at 0.2 eV or more had the right sign. The works were compared with those of 62 pairs, mostly from liquid drops on ceramics or glass and then raised by 28% (the median by which the solid metals' calculated surface energies exceed their liquids' measured surface tensions), and were 0.76 J/m² too high on average, most of all on nitrides, SiC and diamond, and their differences were worse than predicting none (1.04 against 0.54 J/m²). The dipole is unchecked. Where two metals' barriers were calculated to differ by 0.65 eV or more, the measured difference was typically a third of that, so a ranking of metals is the calculation's, and may not hold in real contacts. The 25 electron barriers that were calculated at 0.6 eV or less, with 1.5 eV or more for holes, were 0.5 eV too low on average. About a fifth of the library was added after this comparison: most of its magnets, ordered alloys and semimetals, every crystal of over 24 atoms, and those with Pr, Nd or a noble gas. Eleven electron barriers with those metals, seven of them Cr's, were then 0.77 eV off, or 0.43 without Cr on BN, which was 2.2 eV too low. Three more were stopped unfinished.", "properties": {"electron barrier": {"bar": "missed, with an error in a change of substrate of 0.63 eV, against a bar of 0.40 and 1.31 for predicting no change", "least_change_taken_as_resolved": "0.65 eV"}, "hole barrier": {"bar": "missed, with an error in a change of substrate of 0.80 eV, against a bar of 0.40 and 1.71 for predicting no change", "least_change_taken_as_resolved": "0.8 eV"}}, "failed": {"a barrier's change between two metals on one substrate": "an error of 0.44 eV, against a bar of 0.40 and 0.38 for predicting no change", "work of separation": "an error in a change of 1.04 J/m², against a bar of 0.45 and 0.54 for predicting no change"}}, "known_limit": "Against measurements of liquid metals on crystals with a gap, this method's works of separation did worse than predicting no change. They are those of ideal, clean faces, and can be many times the measured ones, above all on diamond, SiC and nitrides.", "warnings": ["Nothing tests how far the two crystals would react in time, or whether this interface could be grown. Other faces, endings or oxygen contents can give very different values."], "substrate": {"formula": "CaSO4", "space_group": "Cmcm", "lattice_lengths_A": [6.945, 6.18, 6.971], "face": "(100)", "cells_in_the_ending": 1, "outer_planes_before_relaxing": "O₂, Ca₂S₂O₄ at 1.2 Å, O₂ at 2.4 Å", "on_the_relaxed_bare_face": "each element's outermost atom lies at a depth of 0.0 Å for O, 1.1 Å for S and 1.2 Å for Ca", "hse06_gap_eV": 8.22, "r2scan_rvv10_gap_without_spin_orbit_coupling_eV": 6.95, "spin_orbit_coupling_included": false, "bare_ionisation_energy_eV": 8.83, "bare_electron_affinity_eV": 0.61}, "film": {"formula": "Ni3Sn4", "space_group": "C2/m", "lattice_lengths_A": [12.135, 4.041, 5.201], "face": "(20-1)", "cells_in_the_ending": 1, "outer_planes_before_relaxing": "Sn, Ni at 0.3 Å, Ni at 0.7 Å, Ni at 1.2 Å", "on_the_relaxed_bare_face": "each element's outermost atom lies at a depth of 0.0 Å for Sn and 0.5 Å for Ni", "note": "The lattice lengths are the unstrained crystal's, and the bare levels the strained film's.", "bare_work_function_eV": 4.45}, "fit": "3 cells of Ni₃Sn₄(20-1) on 2 of CaSO₄(100), with [1-32] along [011], in 86.2 Å² and 207 atoms; the film is strained by +2.0% and +1.3% in the plane and −0.8% along its normal", "values": {"electron_barrier_eV": 3.43, "hole_barrier_eV": 4.78, "work_of_separation_J_per_m2": 0.34, "shortest_distance_across_A": 2.26, "interface_dipole_eV": 0.4}, "standard_errors": {}, "definitions": {"electron_barrier_eV": "The substrate's conduction edge less the Fermi level.", "hole_barrier_eV": "The Fermi level less the substrate's valence edge.", "work_of_separation_J_per_m2": "The energy to part the interface into two relaxed slabs, with the film still strained.", "shortest_distance_across_A": "The shortest distance between an atom of the substrate and one of the film.", "interface_dipole_eV": "How far joining raises the film's levels against the substrate's, from where a common vacuum level puts them."}, "search": ["the learned potential PET-MAD, with D3's dispersion, relaxed 30 placings of 3 pairs of endings, and has a work of separation of 0.46 J/m² for this one", "CaSO₄ ends, before relaxing and in one cell of its face, in O₂, Ca₂S₂O₄ at 1.2 Å, O₂ at 2.4 Å", "Ni₃Sn₄ ends, before relaxing and in one cell of its face, in Sn, Ni at 0.3 Å, Ni at 0.7 Å, Ni at 1.2 Å"], "other_endings": ["in the same DFT with Ni₃Sn₄ ending in Sn₂, Sn at 1.6 Å, Ni at 1.9 Å, Ni at 2.4 Å, which ranks 0.08 J/m² behind: electron barrier 3.91 eV, hole barrier 4.31 eV, dipole +0.22 eV and work of separation 0.27 J/m², with a bare work function of 4.74 eV for Ni₃Sn₄ and Sn–O nearest across (its joined cell's furthest atom, of Sn, moved 0.61 Å)", "in the same DFT with Ni₃Sn₄ ending in Sn, Sn at 1.3 Å, Ni at 1.7 Å, Ni at 2.1 Å (the cut goes through a plane of Sn₂, and leaves it partly filled, with Sn), which ranks 0.12 J/m² behind: electron barrier 3.66 eV, hole barrier 4.56 eV, dipole +0.06 eV and work of separation 0.24 J/m², with a bare work function of 4.33 eV for Ni₃Sn₄ and Sn–O nearest across (its joined cell's furthest atom, of Sn, moved 0.54 Å)"], "bonding": "shortest distance across 2.26 Å (Ni–O, the film's atom first); contacts within 1.17 times their covalent radii and 0.7 Å of both atoms' shortest: Sn–Ca 1.2 per nm² at 3.59 Å", "structure": {"cell_A": [[6.18, 6.971, 0.0], [-6.18, 6.971, 0.0], [0.0, 0.0, 48.0]], "symbols": "O O Ca Ca S S O O O O O O O O Ca Ca S S O O O O O O O O Ca Ca S S O O O O O O O O Ca Ca S S O O O O O O O O Ca Ca S S O O O O O O O O Ca Ca S S O O O O O O O O Ca Ca S S O O O O O O O O Ca Ca S S O O O O O O O O Ca Ca S S O O O O O O O O Ca Ca S S O O O O O O O O Ca Ca S S O O O O O O O O Ca Ca S S O O O O O O Sn Sn Sn Ni Ni Ni Sn Sn Sn Sn Ni Ni Ni Sn Sn Sn Sn Ni Ni Ni Sn Sn Sn Sn Ni Ni Ni Sn Sn Sn Sn Ni Ni Ni Sn Sn Sn Sn Ni Ni Ni Sn Sn Sn Sn Ni Ni Ni Sn Sn Sn Sn Ni Ni Ni Sn Sn Sn Sn Ni Ni Ni Sn", "substrate_atoms": 144, "positions_from_the_learned_potential_A": [[0.05, 12.2, 7.33], [-0.05, 1.75, 7.33], [-2.11, 8.72, 8.58], [2.11, 5.23, 8.57], [0.93, 1.75, 8.4], [-0.93, 12.2, 8.4], [-1.85, 11.03, 8.34], [1.85, 2.92, 8.34], [-4.33, 7.55, 8.34], [4.33, 6.4, 8.34], [0.19, 1.74, 9.69], [-0.18, 12.2, 9.69], [3.03, 5.23, 10.78], [-3.03, 8.71, 10.78], [0.92, 1.74, 11.96], [-0.92, 12.2, 11.96], [-2.15, 8.71, 11.97], [2.15, 5.23, 11.97], [1.27, 4.05, 11.96], [-1.27, 9.9, 11.96], [-1.27, 7.53, 11.96], [1.27, 6.41, 11.97], [-3.02, 8.71, 13.17], [3.02, 5.23, 13.17], [-0.07, 12.2, 14.26], [0.07, 1.74, 14.26], [-2.17, 8.71, 15.45], [2.17, 5.23, 15.45], [0.94, 1.74, 15.45], [-0.94, 12.2, 15.45], [-1.82, 11.02, 15.45], [1.82, 2.92, 15.45], [-4.36, 7.53, 15.45], [4.36, 6.41, 15.45], [0.07, 1.74, 16.64], [-0.07, 12.2, 16.64], [3.02, 5.23, 17.73], [-3.02, 8.71, 17.73], [0.92, 1.74, 18.92], [-0.92, 12.2, 18.92], [-2.15, 8.71, 18.92], [2.15, 5.23, 18.92], [1.27, 4.05, 18.92], [-1.27, 9.89, 18.92], [-1.27, 7.53, 18.92], [1.27, 6.41, 18.92], [-3.02, 8.71, 20.11], [3.02, 5.23, 20.11], [-0.07, 12.2, 21.21], [0.07, 1.74, 21.21], [-2.17, 8.72, 22.34], [2.18, 5.23, 22.35], [0.93, 1.74, 22.4], [-0.92, 12.2, 22.41], [-1.81, 11.01, 22.43], [1.81, 2.92, 22.43], [-4.37, 7.53, 22.44], [4.38, 6.41, 22.44], [0.03, 1.74, 23.59], [-0.03, 12.19, 23.6], [2.94, 5.22, 24.66], [-2.9, 8.72, 24.7], [0.97, 1.74, 25.72], [-0.96, 12.21, 25.78], [-2.15, 8.68, 25.96], [2.18, 5.24, 25.93], [1.28, 4.05, 26.03], [-1.27, 9.88, 26.1], [-1.21, 7.53, 26.0], [1.26, 6.41, 25.98], [-3.14, 8.59, 27.05], [3.16, 5.28, 27.02], [0.05, 5.23, 7.33], [-0.05, 8.72, 7.33], [4.07, 8.72, 8.58], [-4.07, 5.23, 8.57], [0.93, 8.72, 8.4], [-0.93, 5.23, 8.4], [-1.85, 4.06, 8.34], [1.85, 9.89, 8.34], [1.85, 7.55, 8.34], [-1.85, 6.4, 8.34], [0.19, 8.72, 9.69], [-0.18, 5.23, 9.69], [-3.15, 5.23, 10.78], [3.15, 8.71, 10.78], [0.92, 8.71, 11.96], [-0.92, 5.23, 11.96], [4.03, 8.71, 11.97], [-4.03, 5.23, 11.97], [1.27, 11.02, 11.96], [-1.27, 2.93, 11.96], [4.91, 7.53, 11.96], [-4.91, 6.41, 11.97], [3.16, 8.71, 13.17], [-3.16, 5.23, 13.17], [-0.07, 5.23, 14.26], [0.07, 8.71, 14.26], [4.01, 8.71, 15.45], [-4.01, 5.23, 15.45], [0.94, 8.71, 15.45], [-0.94, 5.23, 15.45], [-1.82, 4.05, 15.45], [1.82, 9.89, 15.45], [1.82, 7.53, 15.45], [-1.82, 6.41, 15.45], [0.07, 8.71, 16.64], [-0.07, 5.23, 16.64], [-3.16, 5.23, 17.73], [3.16, 8.71, 17.73], [0.92, 8.71, 18.92], [-0.92, 5.23, 18.92], [4.03, 8.71, 18.92], [-4.03, 5.23, 18.92], [1.27, 11.02, 18.92], [-1.27, 2.92, 18.92], [4.91, 7.53, 18.92], [-4.91, 6.41, 18.92], [3.16, 8.71, 20.11], [-3.16, 5.23, 20.11], [-0.07, 5.23, 21.21], [0.07, 8.71, 21.21], [4.01, 8.71, 22.31], [-3.99, 5.23, 22.36], [0.93, 8.72, 22.4], [-0.92, 5.23, 22.41], [-1.81, 4.05, 22.44], [1.81, 9.91, 22.42], [1.81, 7.54, 22.43], [-1.81, 6.41, 22.45], [0.04, 8.74, 23.59], [-0.03, 5.22, 23.6], [-3.24, 5.25, 24.78], [3.26, 8.72, 24.6], [0.95, 8.72, 25.75], [-0.91, 5.25, 25.79], [4.05, 8.75, 25.85], [-4.03, 5.26, 26.03], [1.27, 11.03, 26.12], [-1.23, 2.95, 25.92], [4.93, 7.57, 25.96], [-4.96, 6.42, 26.08], [3.05, 8.79, 26.94], [-3.03, 5.31, 27.13], [-0.93, 10.82, 40.67], [3.2, 6.2, 40.45], [-0.93, 1.32, 39.08], [-0.92, 12.59, 38.7], [-0.92, 9.77, 38.37], [3.2, 7.07, 37.87], [3.2, 4.32, 37.76], [5.26, 6.54, 36.29], [-0.92, 8.88, 36.02], [3.2, 4.11, 34.72], [-0.92, 1.35, 34.39], [-0.92, 12.56, 33.99], [-0.93, 9.76, 33.6], [3.2, 7.04, 33.18], [-2.99, 9.18, 31.92], [-0.92, 11.57, 31.75], [3.2, 6.8, 30.09], [3.2, 4.06, 30.13], [1.08, 8.31, 29.64], [-0.91, 12.51, 29.48], [-0.9, 9.95, 29.05], [-2.99, 3.85, 40.67], [-5.04, 6.2, 40.45], [-2.99, 8.29, 39.08], [-2.98, 5.62, 38.7], [3.2, 9.77, 38.37], [-5.04, 7.07, 37.87], [1.14, 11.3, 37.76], [-2.98, 6.54, 36.29], [3.2, 8.88, 36.02], [1.14, 11.08, 34.72], [-2.98, 8.32, 34.39], [-2.98, 5.58, 33.99], [3.2, 9.81, 33.59], [-5.05, 7.04, 33.16], [1.14, 9.22, 31.98], [-2.99, 4.7, 31.69], [-5.0, 6.79, 30.01], [1.15, 11.0, 30.13], [-0.87, 1.34, 29.65], [-3.01, 5.41, 29.25], [3.19, 9.76, 29.14], [1.13, 3.85, 40.67], [-0.92, 6.2, 40.45], [1.13, 8.29, 39.08], [1.14, 5.62, 38.7], [1.14, 2.8, 38.37], [-0.92, 7.07, 37.87], [-0.92, 4.32, 37.76], [1.14, 6.54, 36.29], [1.14, 1.9, 36.02], [-0.92, 4.11, 34.72], [1.14, 8.32, 34.39], [1.14, 5.58, 33.99], [1.15, 2.79, 33.6], [-0.92, 7.04, 33.15], [-0.93, 2.26, 31.97], [1.13, 4.61, 31.75], [-0.99, 6.78, 29.97], [-0.95, 4.05, 30.1], [-2.98, 8.39, 29.52], [1.12, 5.56, 29.48], [1.1, 2.99, 29.07]], "relaxed_positions_A": [[0.05, 12.2, 7.33], [-0.05, 1.75, 7.33], [-2.11, 8.72, 8.58], [2.11, 5.23, 8.57], [0.93, 1.75, 8.4], [-0.93, 12.2, 8.4], [-1.85, 11.03, 8.34], [1.85, 2.92, 8.34], [-4.33, 7.55, 8.34], [4.33, 6.4, 8.34], [0.19, 1.74, 9.69], [-0.18, 12.2, 9.69], [3.03, 5.23, 10.78], [-3.03, 8.71, 10.78], [0.92, 1.74, 11.96], [-0.92, 12.2, 11.96], [-2.15, 8.71, 11.97], [2.15, 5.23, 11.97], [1.27, 4.05, 11.96], [-1.27, 9.9, 11.96], [-1.27, 7.53, 11.96], [1.27, 6.41, 11.97], [-3.02, 8.71, 13.17], [3.02, 5.23, 13.17], [-0.07, 12.2, 14.26], [0.07, 1.74, 14.26], [-2.17, 8.71, 15.45], [2.17, 5.23, 15.45], [0.94, 1.74, 15.45], [-0.94, 12.2, 15.45], [-1.82, 11.02, 15.45], [1.82, 2.92, 15.45], [-4.36, 7.53, 15.45], [4.36, 6.41, 15.45], [0.07, 1.74, 16.64], [-0.07, 12.2, 16.64], [3.02, 5.23, 17.73], [-3.02, 8.71, 17.73], [0.92, 1.74, 18.92], [-0.92, 12.2, 18.92], [-2.15, 8.71, 18.92], [2.15, 5.23, 18.92], [1.27, 4.05, 18.92], [-1.27, 9.89, 18.92], [-1.27, 7.53, 18.92], [1.27, 6.41, 18.92], [-3.02, 8.71, 20.11], [3.02, 5.23, 20.11], [-0.07, 12.2, 21.21], [0.07, 1.74, 21.21], [-2.15, 8.72, 22.37], [2.17, 5.23, 22.39], [0.95, 1.74, 22.39], [-0.94, 12.2, 22.4], [-1.82, 11.02, 22.41], [1.83, 2.92, 22.39], [-4.35, 7.53, 22.39], [4.36, 6.41, 22.41], [0.08, 1.74, 23.59], [-0.06, 12.2, 23.6], [2.95, 5.25, 24.62], [-2.93, 8.7, 24.61], [0.96, 1.74, 25.81], [-0.95, 12.21, 25.9], [-2.16, 8.69, 25.87], [2.17, 5.24, 25.89], [1.27, 4.06, 25.93], [-1.26, 9.88, 25.94], [-1.23, 7.53, 25.92], [1.25, 6.41, 25.95], [-3.13, 8.65, 26.97], [3.13, 5.25, 26.99], [0.05, 5.23, 7.33], [-0.05, 8.72, 7.33], [4.07, 8.72, 8.58], [-4.07, 5.23, 8.57], [0.93, 8.72, 8.4], [-0.93, 5.23, 8.4], [-1.85, 4.06, 8.34], [1.85, 9.89, 8.34], [1.85, 7.55, 8.34], [-1.85, 6.4, 8.34], [0.19, 8.72, 9.69], [-0.18, 5.23, 9.69], [-3.15, 5.23, 10.78], [3.15, 8.71, 10.78], [0.92, 8.71, 11.96], [-0.92, 5.23, 11.96], [4.03, 8.71, 11.97], [-4.03, 5.23, 11.97], [1.27, 11.02, 11.96], [-1.27, 2.93, 11.96], [4.91, 7.53, 11.96], [-4.91, 6.41, 11.97], [3.16, 8.71, 13.17], [-3.16, 5.23, 13.17], [-0.07, 5.23, 14.26], [0.07, 8.71, 14.26], [4.01, 8.71, 15.45], [-4.01, 5.23, 15.45], [0.94, 8.71, 15.45], [-0.94, 5.23, 15.45], [-1.82, 4.05, 15.45], [1.82, 9.89, 15.45], [1.82, 7.53, 15.45], [-1.82, 6.41, 15.45], [0.07, 8.71, 16.64], [-0.07, 5.23, 16.64], [-3.16, 5.23, 17.73], [3.16, 8.71, 17.73], [0.92, 8.71, 18.92], [-0.92, 5.23, 18.92], [4.03, 8.71, 18.92], [-4.03, 5.23, 18.92], [1.27, 11.02, 18.92], [-1.27, 2.92, 18.92], [4.91, 7.53, 18.92], [-4.91, 6.41, 18.92], [3.16, 8.71, 20.11], [-3.16, 5.23, 20.11], [-0.07, 5.23, 21.21], [0.07, 8.71, 21.21], [4.03, 8.71, 22.36], [-4.01, 5.23, 22.43], [0.95, 8.72, 22.39], [-0.94, 5.23, 22.4], [-1.83, 4.05, 22.42], [1.84, 9.9, 22.38], [1.83, 7.54, 22.39], [-1.82, 6.41, 22.42], [0.09, 8.73, 23.59], [-0.06, 5.23, 23.59], [-3.23, 5.23, 24.75], [3.25, 8.73, 24.6], [0.93, 8.71, 25.85], [-0.91, 5.24, 25.89], [4.04, 8.74, 25.85], [-4.02, 5.25, 26.01], [1.27, 11.03, 26.08], [-1.24, 2.94, 25.92], [4.93, 7.56, 25.94], [-4.94, 6.41, 26.05], [3.05, 8.77, 26.95], [-3.04, 5.29, 27.11], [-0.96, 10.82, 40.81], [3.17, 6.2, 40.59], [-0.96, 1.32, 39.21], [-0.95, 12.59, 38.83], [-0.95, 9.78, 38.51], [3.17, 7.07, 38.01], [3.17, 4.33, 37.9], [5.23, 6.54, 36.43], [-0.95, 8.88, 36.16], [3.17, 4.12, 34.86], [-0.95, 1.36, 34.53], [-0.95, 12.56, 34.13], [-0.96, 9.78, 33.78], [3.17, 7.05, 33.22], [-3.02, 9.24, 32.1], [-0.95, 11.59, 31.88], [3.16, 6.77, 30.07], [3.16, 4.02, 30.26], [1.06, 8.33, 29.76], [-0.93, 12.49, 29.57], [-0.94, 9.93, 29.17], [-3.02, 3.85, 40.81], [-5.07, 6.2, 40.59], [-3.02, 8.3, 39.21], [-3.01, 5.62, 38.83], [3.17, 9.78, 38.51], [-5.07, 7.07, 38.01], [1.11, 11.3, 37.9], [-3.01, 6.54, 36.43], [3.17, 8.88, 36.16], [1.11, 11.09, 34.86], [-3.01, 8.33, 34.53], [-3.01, 5.59, 34.13], [3.17, 9.81, 33.75], [-5.08, 7.04, 33.24], [1.1, 9.24, 32.11], [-3.01, 4.69, 31.82], [-5.03, 6.78, 30.05], [1.12, 10.98, 30.24], [-0.91, 1.34, 29.77], [-3.03, 5.4, 29.37], [3.16, 9.75, 29.26], [1.1, 3.85, 40.81], [-0.95, 6.2, 40.59], [1.1, 8.3, 39.21], [1.11, 5.62, 38.83], [1.11, 2.81, 38.51], [-0.95, 7.07, 38.01], [-0.95, 4.33, 37.9], [1.11, 6.54, 36.43], [1.11, 1.91, 36.16], [-0.95, 4.12, 34.86], [1.11, 8.33, 34.53], [1.11, 5.59, 34.13], [1.11, 2.82, 33.77], [-0.95, 7.04, 33.24], [-0.95, 2.28, 32.1], [1.1, 4.63, 31.87], [-1.01, 6.79, 30.02], [-0.98, 4.01, 30.22], [-3.02, 8.4, 29.74], [1.07, 5.53, 29.56], [1.08, 2.95, 29.18]], "largest_force_eV_per_A": 0.18}, "run_times": ["structure search with the learned potential PET-MAD and D3 (207 atoms): 783 s on 16 vCPUs (AMD EPYC).", "r²SCAN+rVV10 potentials and edges of a bulk crystal in our DFT code (12 atoms): 5 s on 16 vCPUs (AMD EPYC).", "HSE06 band edges of a bulk crystal in our DFT code (12 atoms): 8 s on 16 vCPUs (AMD EPYC).", "r²SCAN+rVV10 relaxation of a slab in our DFT code, 7 runs (63 to 207 atoms): 91 to 1,498 s each on 16 vCPUs (AMD EPYC).", "r²SCAN+rVV10 single point of a slab in our DFT code, 3 runs (207 atoms): 235 to 465 s each on 60 vCPUs (Intel Xeon).", "r²SCAN+rVV10 single point of a slab in our DFT code, 4 runs (63 to 144 atoms): 117 to 197 s each on 16 vCPUs (AMD EPYC)."]}